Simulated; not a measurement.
{"material": "Pm-3m RbCaF₃(100) on Fm-3m LiCl(100)", "family": "junctions of semiconductors and insulators", "design": {"substrate": "LiCl", "film": "RbCaF3", "fit": 1}, "method": "One abrupt interface between two stoichiometric slabs in vacuum, at 0 K, with the film strained to the substrate. Indices are on the axes of each space group's standard setting. Each crystal was relaxed beforehand in r²SCAN+rVV10 in VASP. The learned potential PET-MAD ranked its faces and endings, and with D3 chose the arrangement, and but for magnetic metals and some other magnets set the film's thinning and inner displacements and each slab's far face, which DFT holds as they are. r²SCAN+rVV10 in our DFT code (PAW, 480 eV, dipole correction) relaxed up to 6 Å on each side of the interface, and the same atoms of each slab alone, for up to three pairs of endings. The values are those of the pair with the highest work of separation less the cost of its two cuts, which is the potential's less what the bare slabs gain in DFT. Band edges are those of the unstrained bulk crystals in HSE06, plus any spin–orbit shift from r²SCAN in VASP, lined up by the atoms' potentials in each slab's middle, and followed to the interface along any field there.", "check_against_measurements": {"summary": "The valence offsets were compared with published measurements on 103 pairs, whatever face was measured, and the conduction offsets on 40, many of them derived from measured gaps. They were 0.91 and 0.93 eV off (root mean square). Half of the valence offsets were within 0.38 eV, but 19 missed by over 1 eV, and the worst by 3.9 eV. Sorted afterwards, those with a face that is said to be made neutral by a partly filled plane, or with a warning of a field, did no better than predicting no change, and those with a gap of over 6 eV were about 1.2 eV off. The work and the dipole are unchecked. About a fifth of the library was added after this comparison: most of its magnets, ordered alloys and semimetals, every crystal of over 24 atoms, and those with Pr, Nd or a noble gas.", "properties": {"valence offset": {"bar": "missed, with a mean error in a change of 0.92 eV, against a bar of 0.35 and 1.76 for predicting no change", "least_change_taken_as_resolved": "0.95 eV"}, "conduction offset": {"bar": "missed, with a mean error in a change of 0.70 eV, against a bar of 0.35 and 1.42 for predicting no change", "least_change_taken_as_resolved": "0.95 eV"}}}, "known_limit": "Our DFT code often warns that a k-mesh, which is shifted off Γ, lacks the crystal's symmetry. For 107 bulk crystals with that warning, the HSE06 gaps were within 0.1 eV of VASP's. Its effect on the slabs is untested.", "warnings": ["Nothing tests how far the two crystals would react in time, or whether this interface could be grown. Other faces, endings or oxygen contents can give very different values."], "substrate": {"formula": "LiCl", "space_group": "Fm-3m", "lattice_lengths_A": [5.083, 5.083, 5.083], "face": "(100)", "cells_in_the_ending": 1, "outer_planes_before_relaxing": "LiCl, LiCl at 2.5 Å", "on_the_relaxed_bare_face": "each element's outermost atom lies at a depth of 0.0 Å for Cl and 0.2 Å for Li", "hse06_gap_eV": 7.89, "r2scan_rvv10_gap_without_spin_orbit_coupling_eV": 7.33, "spin_orbit_coupling_included": false, "bare_ionisation_energy_eV": 7.83, "bare_electron_affinity_eV": -0.06}, "film": {"formula": "RbCaF3", "space_group": "Pm-3m", "lattice_lengths_A": [4.438, 4.438, 4.438], "face": "(100)", "cells_in_the_ending": 1, "outer_planes_before_relaxing": "RbF, CaF₂ at 2.2 Å", "on_the_relaxed_bare_face": "each element's outermost atom lies at a depth of 0.0 Å for F, 0.2 Å for Rb and 2.2 Å for Ca", "note": "The lattice lengths are the unstrained crystal's, and the bare levels the strained film's.", "hse06_gap_eV": 8.72, "r2scan_rvv10_gap_without_spin_orbit_coupling_eV": 7.38, "spin_orbit_coupling_included": true, "bare_ionisation_energy_eV": 8.67, "bare_electron_affinity_eV": -0.05}, "fit": "5 cells of RbCaF₃(100) on 8 of LiCl(100), with [02-1] along [001], in 103.3 Å² and 253 atoms; the film is strained by +2.4% and +2.4% in the plane and −0.7% along its normal", "values": {"valence_offset_eV": -2.83, "conduction_offset_eV": -2.0, "work_of_separation_J_per_m2": 0.4, "shortest_distance_across_A": 1.84, "interface_dipole_eV": -1.99, "alignment": "staggered (type II), with the lower conduction edge in RbCaF₃ and the higher valence edge in LiCl"}, "standard_errors": {"valence_offset_eV": 0.53, "conduction_offset_eV": 0.53, "interface_dipole_eV": 0.35, "shortest_distance_across_A": 0.02}, "definitions": {"valence_offset_eV": "The film's valence edge less the substrate's.", "conduction_offset_eV": "The film's conduction edge less the substrate's.", "work_of_separation_J_per_m2": "The energy to part the interface into two relaxed slabs, with the film still strained.", "shortest_distance_across_A": "The shortest distance between an atom of the substrate and one of the film.", "interface_dipole_eV": "How far joining raises the film's levels against the substrate's, from where a common vacuum level puts them.", "standard_errors": "Rough allowances for tied endings, a field in a slab, charge in r²SCAN's bands or a semimetal's gap on the k-mesh. They aren't statistical, and leave out the method's own error."}, "search": ["the learned potential PET-MAD, with D3's dispersion, relaxed 32 placings of 2 pairs of endings, and has a work of separation of 0.46 J/m² for this one", "LiCl ends, before relaxing and in one cell of its face, in LiCl, LiCl at 2.5 Å", "RbCaF₃ ends, before relaxing and in one cell of its face, in RbF, CaF₂ at 2.2 Å"], "other_endings": ["in the same DFT with RbCaF₃ ending in CaF₂, RbF at 2.2 Å, which ranks 0.00 J/m² behind: valence offset −1.76 eV, conduction offset −0.94 eV, dipole −1.29 eV and work of separation 0.40 J/m², with a bare ionisation energy of 8.30 eV for RbCaF₃ and F–Li nearest across (its joined cell's furthest atom, of Li, moved 0.66 Å)", "another pair of endings ties with the first, in this ranking or in the potential's alone, so its values could have come first"], "bonding": "shortest distance across 1.84 Å (F–Li, the film's atom first); contacts within 1.17 times their covalent radii and 0.7 Å of both atoms' shortest: F–Li 3.9 per nm² at 1.84–1.86 Å, Rb–Cl 8.7 per nm² at 3.05–3.59 Å, Rb–Li 3.9 per nm² at 3.38–3.62 Å", "structure": {"cell_A": [[7.188, 7.188, 0.0], [-7.188, 7.188, 0.0], [0.0, 0.0, 53.76]], "symbols": "Li Cl Li Cl Li Cl Li Cl Li Cl Li Cl Li Cl Li Cl Li Cl Li Cl Li Cl Li Cl Li Cl Li Cl Li Cl Li Cl Li Cl Li Cl Li Cl Li Cl Li Cl Li Cl Li Cl Li Cl Li Cl Li Cl Li Cl Li Cl Li Cl Li Cl Li Cl Li Cl Li Cl Li Cl Li Cl Li Cl Li Cl Li Cl Li Cl Li Cl Li Cl Li Cl Li Cl Li Cl Li Cl Li Cl Li Cl Li Cl Li Cl Li Cl Li Cl Li Cl Li Cl Li Cl Li Cl Li Cl Li Cl Li Cl Li Cl Li Cl Li Cl Li Cl Li Cl Li Cl Ca F F Rb F Ca F F Rb F Ca F F Rb F Ca F F Rb F Ca F F Rb F Ca F F Rb F Ca F F Rb F Ca F F Rb F Ca F F Rb F Ca F F Rb F Ca F F Rb F Ca F F Rb F Ca F F Rb F Ca F F Rb F Ca F F Rb F Ca F F Rb F Ca F F Rb F Ca F F Rb F Ca F F Rb F Ca F F Rb F Ca F F Rb F Ca F F Rb F Ca F F Rb F Ca F F Rb F Ca F F Rb F", "substrate_atoms": 128, "positions_from_the_learned_potential_A": [[-1.79, 5.39, 6.93], [-3.59, 3.59, 6.76], [-3.58, 3.6, 9.3], [-1.8, 5.39, 9.36], [-1.8, 5.39, 11.88], [-3.59, 3.59, 11.88], [-3.59, 3.59, 14.42], [-1.8, 5.39, 14.42], [-1.8, 5.39, 16.97], [-3.59, 3.59, 16.97], [-3.59, 3.59, 19.51], [-1.8, 5.39, 19.51], [-1.78, 5.38, 22.29], [3.57, 10.77, 22.08], [3.08, 10.76, 25.4], [-1.61, 5.31, 24.79], [-1.79, 8.99, 6.93], [-3.59, 7.19, 6.76], [-3.58, 7.19, 9.3], [-1.8, 8.98, 9.36], [-1.8, 8.98, 11.88], [-3.59, 7.19, 11.88], [-3.59, 7.19, 14.42], [-1.8, 8.98, 14.42], [-1.8, 8.98, 16.97], [-3.59, 7.19, 16.97], [-3.59, 7.19, 19.51], [-1.8, 8.98, 19.51], [-1.79, 8.85, 22.11], [-3.6, 7.21, 22.08], [-3.6, 7.58, 25.38], [-1.93, 9.14, 24.65], [-5.39, 8.99, 6.93], [-7.18, 7.19, 6.76], [-7.18, 7.19, 9.3], [-5.39, 8.98, 9.36], [1.8, 1.8, 11.88], [0.0, 0.0, 11.88], [0.0, 0.0, 14.42], [1.8, 1.8, 14.42], [1.8, 1.8, 16.97], [0.0, 0.0, 16.97], [0.0, 0.0, 19.51], [1.8, 1.8, 19.51], [1.81, 1.83, 22.06], [0.01, 0.03, 21.96], [-0.01, 0.07, 24.24], [1.57, 1.76, 24.89], [1.8, 5.39, 6.93], [0.0, 3.59, 6.76], [0.01, 3.6, 9.3], [1.8, 5.39, 9.36], [1.8, 5.39, 11.88], [-0.0, 3.59, 11.88], [-0.0, 3.59, 14.42], [1.8, 5.39, 14.42], [1.8, 5.39, 16.97], [-0.0, 3.59, 16.97], [-0.0, 3.59, 19.51], [1.8, 5.39, 19.51], [1.67, 5.36, 22.06], [0.01, 3.56, 22.07], [-0.43, 3.17, 25.44], [2.14, 5.4, 24.82], [1.8, 8.99, 6.93], [0.0, 7.19, 6.76], [0.01, 7.19, 9.3], [1.8, 8.98, 9.36], [1.8, 8.98, 11.88], [-0.0, 7.19, 11.88], [-0.0, 7.19, 14.42], [1.8, 8.98, 14.42], [1.8, 8.98, 16.97], [-0.0, 7.19, 16.97], [-0.0, 7.19, 19.51], [1.8, 8.98, 19.51], [1.77, 8.97, 22.08], [0.02, 7.17, 22.08], [0.3, 6.77, 25.41], [1.56, 8.96, 24.86], [-5.39, 5.39, 6.93], [0.0, 10.78, 6.76], [0.01, 10.79, 9.3], [1.8, 12.58, 9.36], [1.8, 12.58, 11.88], [0.0, 10.78, 11.88], [0.0, 10.78, 14.42], [1.8, 12.58, 14.42], [1.8, 12.58, 16.97], [0.0, 10.78, 16.97], [0.0, 10.78, 19.51], [1.8, 12.58, 19.51], [-5.24, 5.41, 22.09], [0.01, 10.77, 21.98], [0.03, 10.8, 24.29], [-5.39, 5.44, 24.67], [-1.79, 12.58, 6.93], [-3.59, 10.78, 6.76], [-3.58, 10.79, 9.3], [-1.8, 12.58, 9.36], [-1.8, 12.58, 11.88], [3.59, 3.59, 11.88], [3.59, 3.59, 14.42], [-1.8, 12.58, 14.42], [-1.8, 12.58, 16.97], [3.59, 3.59, 16.97], [3.59, 3.59, 19.51], [-1.8, 12.58, 19.51], [-1.74, 12.58, 21.97], [3.59, 3.62, 22.02], [-3.33, 11.01, 24.35], [-1.6, 12.64, 24.49], [-1.79, 1.8, 6.93], [3.6, 7.19, 6.76], [3.6, 7.19, 9.3], [5.39, 8.98, 9.36], [5.39, 8.98, 11.88], [3.59, 7.19, 11.88], [3.59, 7.19, 14.42], [5.39, 8.98, 14.42], [5.39, 8.98, 16.97], [3.59, 7.19, 16.97], [3.59, 7.19, 19.51], [5.39, 8.98, 19.51], [-1.84, 1.94, 22.04], [3.58, 7.19, 21.96], [3.74, 7.01, 24.22], [5.14, 8.82, 24.74], [-0.64, 2.26, 47.0], [0.07, 4.42, 47.0], [-2.8, 2.98, 47.0], [-2.08, 5.14, 44.89], [-0.64, 2.26, 44.86], [-0.64, 2.26, 42.66], [0.08, 4.42, 42.66], [-2.79, 2.98, 42.66], [-2.07, 5.13, 40.45], [-0.64, 2.26, 40.45], [-0.64, 2.26, 38.25], [0.08, 4.42, 38.25], [-2.79, 2.98, 38.25], [-2.07, 5.13, 36.04], [-0.64, 2.26, 36.04], [-0.64, 2.26, 33.84], [0.08, 4.42, 33.84], [-2.79, 2.98, 33.84], [-2.09, 5.15, 31.75], [-0.57, 2.13, 31.62], [-0.63, 2.3, 29.41], [0.09, 4.46, 29.71], [-2.78, 2.95, 29.66], [-2.05, 5.2, 27.81], [-0.47, 2.93, 27.26], [-3.52, 8.01, 47.0], [-2.8, 10.17, 47.0], [1.52, 1.54, 47.0], [2.23, 3.7, 44.89], [-3.51, 8.01, 44.86], [-3.51, 8.01, 42.66], [-2.79, 10.17, 42.66], [1.52, 1.54, 42.66], [2.24, 3.7, 40.45], [-3.51, 8.01, 40.45], [-3.51, 8.01, 38.25], [-2.79, 10.17, 38.25], [1.52, 1.54, 38.25], [2.24, 3.7, 36.04], [-3.51, 8.01, 36.04], [-3.51, 8.01, 33.84], [-2.79, 10.17, 33.84], [1.52, 1.54, 33.84], [2.23, 3.67, 31.73], [-3.67, 7.95, 31.66], [-3.55, 7.99, 29.47], [-2.84, 10.14, 29.69], [1.5, 1.52, 29.35], [2.29, 3.67, 27.56], [-3.52, 7.69, 27.23], [5.11, 5.14, 47.0], [5.82, 7.29, 47.0], [2.95, 5.85, 47.0], [3.67, 8.01, 44.89], [5.11, 5.14, 44.86], [5.11, 5.13, 42.66], [5.83, 7.29, 42.66], [2.96, 5.85, 42.66], [3.68, 8.01, 40.45], [5.11, 5.13, 40.45], [5.11, 5.13, 38.25], [5.83, 7.29, 38.25], [2.96, 5.85, 38.25], [3.68, 8.01, 36.04], [5.11, 5.13, 36.04], [5.11, 5.13, 33.84], [5.83, 7.29, 33.84], [2.96, 5.85, 33.84], [3.67, 8.01, 31.73], [5.18, 5.26, 31.63], [5.1, 5.12, 29.42], [5.81, 7.32, 29.16], [2.93, 5.9, 29.42], [3.53, 7.97, 27.46], [-2.32, 11.79, 27.35], [2.23, 10.89, 47.0], [-4.24, 5.86, 47.0], [0.08, 11.6, 47.0], [-6.39, 6.57, 44.89], [2.24, 10.89, 44.86], [2.24, 10.88, 42.66], [-4.23, 5.85, 42.66], [0.08, 11.6, 42.66], [-6.39, 6.57, 40.45], [2.24, 10.88, 40.45], [2.24, 10.88, 38.25], [-4.23, 5.85, 38.25], [0.08, 11.6, 38.25], [-6.39, 6.57, 36.04], [2.24, 10.88, 36.04], [2.24, 10.88, 33.84], [-4.23, 5.85, 33.84], [0.08, 11.6, 33.84], [-6.38, 6.57, 31.74], [2.15, 10.85, 31.62], [2.27, 10.87, 29.41], [-4.29, 5.85, 29.55], [0.11, 11.62, 29.32], [-6.37, 6.59, 27.49], [2.86, 10.8, 27.23], [0.8, 6.57, 47.0], [1.51, 8.73, 47.0], [-1.36, 7.29, 47.0], [-0.64, 9.45, 44.89], [0.8, 6.57, 44.86], [0.8, 6.57, 42.66], [1.52, 8.73, 42.66], [-1.35, 7.29, 42.66], [-0.64, 9.45, 40.45], [0.8, 6.57, 40.45], [0.8, 6.57, 38.25], [1.52, 8.73, 38.25], [-1.35, 7.29, 38.25], [-0.64, 9.45, 36.04], [0.8, 6.57, 36.04], [0.8, 6.57, 33.84], [1.52, 8.73, 33.84], [-1.35, 7.29, 33.84], [-0.59, 9.46, 31.71], [0.87, 6.7, 31.65], [0.77, 6.6, 29.46], [1.49, 8.75, 29.38], [-1.39, 7.33, 29.66], [-0.76, 9.43, 27.57], [0.39, 6.75, 27.25]], "relaxed_positions_A": [[-1.79, 5.39, 6.93], [-3.59, 3.59, 6.76], [-3.58, 3.6, 9.3], [-1.8, 5.39, 9.36], [-1.8, 5.39, 11.88], [-3.59, 3.59, 11.88], [-3.59, 3.59, 14.42], [-1.8, 5.39, 14.42], [-1.8, 5.39, 16.97], [-3.59, 3.59, 16.97], [-3.59, 3.59, 19.51], [-1.8, 5.39, 19.51], [-1.79, 5.38, 22.29], [3.57, 10.76, 22.09], [3.09, 10.76, 25.42], [-1.65, 5.33, 24.83], [-1.79, 8.99, 6.93], [-3.59, 7.19, 6.76], [-3.58, 7.19, 9.3], [-1.8, 8.98, 9.36], [-1.8, 8.98, 11.88], [-3.59, 7.19, 11.88], [-3.59, 7.19, 14.42], [-1.8, 8.98, 14.42], [-1.8, 8.98, 16.97], [-3.59, 7.19, 16.97], [-3.59, 7.19, 19.51], [-1.8, 8.98, 19.51], [-1.8, 8.85, 22.1], [-3.61, 7.21, 22.09], [-3.58, 7.53, 25.39], [-1.92, 9.13, 24.66], [-5.39, 8.99, 6.93], [-7.18, 7.19, 6.76], [-7.18, 7.19, 9.3], [-5.39, 8.98, 9.36], [1.8, 1.8, 11.88], [0.0, 0.0, 11.88], [0.0, 0.0, 14.42], [1.8, 1.8, 14.42], [1.8, 1.8, 16.97], [0.0, 0.0, 16.97], [0.0, 0.0, 19.51], [1.8, 1.8, 19.51], [1.81, 1.82, 22.04], [0.01, 0.04, 21.97], [-0.02, 0.06, 24.25], [1.58, 1.75, 24.93], [1.8, 5.39, 6.93], [0.0, 3.59, 6.76], [0.01, 3.6, 9.3], [1.8, 5.39, 9.36], [1.8, 5.39, 11.88], [0.0, 3.59, 11.88], [0.0, 3.59, 14.42], [1.8, 5.39, 14.42], [1.8, 5.39, 16.97], [0.0, 3.59, 16.97], [0.0, 3.59, 19.51], [1.8, 5.39, 19.51], [1.68, 5.36, 22.05], [0.0, 3.57, 22.09], [-0.42, 3.18, 25.46], [2.12, 5.39, 24.83], [1.8, 8.99, 6.93], [0.0, 7.19, 6.76], [0.01, 7.19, 9.3], [1.8, 8.98, 9.36], [1.8, 8.98, 11.88], [0.0, 7.19, 11.88], [0.0, 7.19, 14.42], [1.8, 8.98, 14.42], [1.8, 8.98, 16.97], [0.0, 7.19, 16.97], [0.0, 7.19, 19.51], [1.8, 8.98, 19.51], [1.77, 8.97, 22.04], [0.02, 7.17, 22.08], [0.28, 6.78, 25.43], [1.56, 8.95, 24.89], [-5.39, 5.39, 6.93], [0.0, 10.78, 6.76], [0.01, 10.79, 9.3], [1.8, 12.58, 9.36], [1.8, 12.58, 11.88], [0.0, 10.78, 11.88], [0.0, 10.78, 14.42], [1.8, 12.58, 14.42], [1.8, 12.58, 16.97], [0.0, 10.78, 16.97], [0.0, 10.78, 19.51], [1.8, 12.58, 19.51], [-5.25, 5.4, 22.08], [0.02, 10.77, 21.99], [0.01, 10.79, 24.3], [-5.42, 5.43, 24.7], [-1.79, 12.58, 6.93], [-3.59, 10.78, 6.76], [-3.58, 10.79, 9.3], [-1.8, 12.58, 9.36], [-1.8, 12.58, 11.88], [3.59, 3.59, 11.88], [3.59, 3.59, 14.42], [-1.8, 12.58, 14.42], [-1.8, 12.58, 16.97], [3.59, 3.59, 16.97], [3.59, 3.59, 19.51], [-1.8, 12.58, 19.51], [-1.74, 12.58, 21.96], [3.58, 3.61, 22.03], [-3.35, 10.97, 24.36], [-1.62, 12.64, 24.48], [-1.79, 1.8, 6.93], [3.6, 7.19, 6.76], [3.6, 7.19, 9.3], [5.39, 8.98, 9.36], [5.39, 8.98, 11.88], [3.59, 7.19, 11.88], [3.59, 7.19, 14.42], [5.39, 8.98, 14.42], [5.39, 8.98, 16.97], [3.59, 7.19, 16.97], [3.59, 7.19, 19.51], [5.39, 8.98, 19.51], [-1.83, 1.93, 22.03], [3.58, 7.19, 21.97], [3.72, 7.01, 24.23], [5.14, 8.82, 24.77], [-0.64, 2.26, 47.0], [0.07, 4.42, 46.99], [-2.8, 2.98, 46.99], [-2.08, 5.14, 44.88], [-0.64, 2.27, 44.86], [-0.64, 2.26, 42.65], [0.08, 4.42, 42.65], [-2.8, 2.98, 42.65], [-2.08, 5.14, 40.45], [-0.64, 2.26, 40.45], [-0.64, 2.26, 38.24], [0.08, 4.42, 38.24], [-2.8, 2.98, 38.24], [-2.08, 5.14, 36.04], [-0.64, 2.26, 36.04], [-0.64, 2.26, 33.84], [0.08, 4.42, 33.84], [-2.8, 2.98, 33.84], [-2.11, 5.15, 31.73], [-0.56, 2.12, 31.63], [-0.63, 2.31, 29.42], [0.09, 4.46, 29.74], [-2.77, 2.97, 29.7], [-2.05, 5.21, 27.85], [-0.45, 2.95, 27.28], [-3.52, 8.01, 47.0], [-2.81, 10.17, 46.99], [1.51, 1.55, 46.99], [2.23, 3.7, 44.88], [-3.51, 8.02, 44.86], [-3.51, 8.01, 42.65], [-2.8, 10.17, 42.65], [1.52, 1.54, 42.65], [2.24, 3.7, 40.45], [-3.51, 8.01, 40.45], [-3.51, 8.01, 38.24], [-2.8, 10.17, 38.24], [1.52, 1.54, 38.24], [2.24, 3.7, 36.04], [-3.51, 8.01, 36.04], [-3.51, 8.01, 33.84], [-2.8, 10.17, 33.84], [1.52, 1.54, 33.84], [2.22, 3.67, 31.69], [-3.67, 7.95, 31.66], [-3.54, 8.0, 29.47], [-2.83, 10.14, 29.69], [1.5, 1.53, 29.38], [2.31, 3.67, 27.57], [-3.51, 7.66, 27.25], [5.11, 5.14, 47.0], [5.82, 7.3, 46.99], [2.95, 5.86, 46.99], [3.67, 8.02, 44.88], [5.11, 5.14, 44.86], [5.11, 5.14, 42.65], [5.83, 7.3, 42.65], [2.96, 5.86, 42.65], [3.67, 8.01, 40.45], [5.11, 5.14, 40.45], [5.11, 5.14, 38.24], [5.83, 7.3, 38.24], [2.96, 5.86, 38.24], [3.67, 8.01, 36.04], [5.11, 5.14, 36.04], [5.11, 5.14, 33.84], [5.83, 7.3, 33.84], [2.96, 5.86, 33.84], [3.67, 8.01, 31.69], [5.18, 5.25, 31.63], [5.11, 5.13, 29.43], [5.81, 7.33, 29.19], [2.93, 5.9, 29.45], [3.51, 7.93, 27.47], [-2.31, 11.81, 27.37], [2.23, 10.89, 47.0], [-4.24, 5.86, 46.99], [0.07, 11.61, 46.99], [-6.39, 6.58, 44.88], [2.24, 10.89, 44.86], [2.24, 10.89, 42.65], [-4.23, 5.86, 42.65], [0.08, 11.61, 42.65], [-6.39, 6.58, 40.45], [2.24, 10.89, 40.45], [2.24, 10.89, 38.24], [-4.23, 5.86, 38.24], [0.08, 11.61, 38.24], [-6.39, 6.58, 36.04], [2.24, 10.89, 36.04], [2.24, 10.89, 33.84], [-4.23, 5.86, 33.84], [0.08, 11.61, 33.84], [-6.38, 6.58, 31.71], [2.16, 10.85, 31.63], [2.28, 10.87, 29.42], [-4.28, 5.85, 29.57], [0.12, 11.62, 29.35], [-6.34, 6.6, 27.52], [2.89, 10.8, 27.25], [0.79, 6.58, 47.0], [1.51, 8.74, 46.99], [-1.36, 7.3, 46.99], [-0.64, 9.45, 44.88], [0.8, 6.58, 44.86], [0.8, 6.58, 42.65], [1.52, 8.73, 42.65], [-1.36, 7.3, 42.65], [-0.64, 9.45, 40.45], [0.8, 6.58, 40.45], [0.8, 6.58, 38.24], [1.52, 8.73, 38.24], [-1.36, 7.3, 38.24], [-0.64, 9.45, 36.04], [0.8, 6.58, 36.04], [0.8, 6.58, 33.84], [1.52, 8.73, 33.84], [-1.36, 7.3, 33.84], [-0.59, 9.46, 31.69], [0.88, 6.72, 31.65], [0.77, 6.61, 29.47], [1.51, 8.75, 29.4], [-1.39, 7.33, 29.68], [-0.76, 9.45, 27.58], [0.39, 6.76, 27.27]], "largest_force_eV_per_A": 0.059}, "notes_on_the_results": {"warnings": ["In the slab of RbCaF₃, the elements' potentials have shifted from the bulk's by amounts that differ by 0.28 eV, and their mean places its edges."]}, "run_times": ["structure search with the learned potential PET-MAD and D3 (253 atoms): 379 s on 16 vCPUs (AMD EPYC).", "r²SCAN+rVV10 potentials and edges of a bulk crystal in our DFT code, 2 runs (2 to 5 atoms): 3 to 7 s each on 16 vCPUs (AMD EPYC).", "HSE06 band edges of a bulk crystal in our DFT code, 2 runs (2 to 5 atoms): 4 to 7 s each on 16 vCPUs (AMD EPYC, Intel Xeon).", "r²SCAN+rVV10 relaxation of a slab in our DFT code, 5 runs (125 to 253 atoms): 78 to 626 s each on 16 vCPUs (Intel Xeon).", "r²SCAN+rVV10 single point of a slab in our DFT code, 5 runs (125 to 253 atoms): 25 to 323 s each on 16 vCPUs (AMD EPYC, Intel Xeon)."]}